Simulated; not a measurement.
{"formula": "Ba6PtCu", "space_group": "P-31c", "property": "orbital make-up of the electronic states", "method": {"name": "r²SCAN, with Löwdin's projections of the states", "program": "our DFT code", "known_error": "In our tests on 61 crystals, our DFT code and VASP agreed within 0.05 eV on a centre and 1 point on a share nine times in ten, but another choice of orbitals often changes a share by 10 to 60% of itself, and typically moves a centre by 0.1 eV, or by 0.3 for an early metal's d and 0.7 for a metal's p."}, "notes": ["Our DFT code projects the states on free atoms' orbitals, made orthogonal by Löwdin's method, and our own script averages over energy, so counts and shares are approximate.", "The values leave out spin–orbit coupling.", "The remaining notes are on the crystal's structure and ground state.", "r²SCAN can give a metal moments that are too large, or that the real one lacks, and can choose the wrong order."], "caution": "Some of these results are doubtful; see the notes after them.", "values": {"filled_shells": null, "shares_at_the_fermi_level_percent": null}, "structure": {"cell": {"a": 7.922, "c": 15.113}, "sites": [["Ba", "12i", 0.0061, 0.3256, 0.1217], ["Pt", "2b", 0, 0, 0], ["Cu", "2c", "1/3", "2/3", 0.25]], "relaxed_in": "r²SCAN", "starting_structure": "a guess, made by putting other elements into a known structure and scaling its cell"}, "ground_state": {"method": "r²SCAN", "program": "our DFT code", "energy_above_hull_meV_per_atom": 32, "magnetic_order": "ferromagnetic", "kind_of_order_is_decided_in_this_method": false}, "notes_on_the_results": {"notes": ["A run for this analysis departs from the ground state's: a moment differs by 0.48 μB. So one of the two isn't converged, or they are in different states. For that reason its figures, which follow, don't count as the crystal's values. Filled states per atom, of the shells that this analysis covers, with their centre, and in brackets their mean energies around the 10% and the 90% mark: Ba 5p, 6.0 electrons at −14.53 eV (−14.71 to −14.40); Pt 5d, 9.5 electrons at −3.10 eV (−3.20 to −2.88); Cu 3d, 9.9 electrons at −2.90 eV (−2.99 to −2.85). Energies are from the Fermi level, and states are counted down to −12 eV, or −17 for Ba 5p. A shell may have gaps between its marks, and a little weight in a distant band can pull either one far out.", "A run for this analysis departs from the ground state's: a moment differs by 0.48 μB. So one of the two isn't converged, or they are in different states. For that reason its figures, which follow, don't count as the crystal's values. States at the Fermi level, per eV and per atom of each element: Ba 5d 0.716, Pt 5d 0.043 and Cu 3d 0.030. So the states there are 78% Ba 5d, 1% Pt 5d, 1% Cu 3d and 21% in other orbitals. The d shell of Ba is wide enough to take in part of its neighbours' states, so its share can be too high. All the states, of both spins, per eV and atom: 0.688 at the Fermi level. Below it they average 0.890 over 0.3 eV and 0.751 over 1.5 eV, and above it 0.900 and 1.617. Within 1.5 eV of the Fermi level, and averaged over about 0.1 eV, that density is highest (2.64) at +0.75 eV, and stays above half of that from +0.48 to +1.48 eV. Unaveraged, it is under 0.002, as in a gap or a very light band, from about −2.44 to −1.49 eV.", "The remaining notes are on the crystal's structure and ground state.", "The magnetic order is undecided, since a rougher run with opposed spins, which are slight within the atomic spheres, ended near or below parallel spins and wasn't followed up."]}, "run_times": {"this_property": ["Our DFT code, r²SCAN single point with density of states, 8 runs (16 atoms, 500-point k-mesh for the density of states, spin-polarised): from 2.5 min to 8.3 min (both of those: 256 k-points) on 16 vCPUs, summing to 36 min.", "Of these, the runs added for the analysis of the shells (methods run: r²SCAN) used 5.5 vCPU-hours.", "Of these, the runs added for the analysis of the Fermi level (methods run: r²SCAN) used 4.3 vCPU-hours.", "A calculation may also rest on runs that weren't added for it."]}}